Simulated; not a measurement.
{"formula": "V2Mn12P7", "space_group": "P-6", "property": "plasma frequency and Fermi velocity", "method": {"name": "r²SCAN", "program": "The DFT code and BoltzTraP2 26.3.1", "known_error": "In our tests on 28 metals, its plasma frequencies missed the measured ones by 13% in the median and were mostly too high, most of all in the magnets Fe and FeSn, at 1.7 and 2.6 times the measured."}, "notes": ["BoltzTraP2 interpolated the bands from 252 irreducible k-points. The sums over the Fermi surface are at 300 K, without spin–orbit coupling. The plasma frequency is Drude's, unscreened. All electrons are taken to have one mean free path λ, which isn't calculated. Correlations that make electrons heavier are left out.", "These are the figures of the magnetic order that is given, and can change much with that order.", "The remaining notes are on the crystal's structure and ground state.", "r²SCAN can give a metal moments that are too large, or that the real one lacks, and can choose the wrong order.", "r²SCAN's large moments on Mn made several metals' volumes over 5% too large in our tests."], "values": {"plasma_frequency_eV": 1.0, "rms_fermi_velocity_1e5_m_per_s": 1.25, "resistivity_times_mean_free_path_1e-16_ohm_m2": 68.5, "lowest_plasma_frequency_eV": 0.83, "highest_plasma_frequency_eV": 1.26, "resistivity_times_mean_free_path_along_best_axis_1e-16_ohm_m2": 47.2, "resistivity_times_mean_free_path_along_worst_axis_1e-16_ohm_m2": 88.3, "spin_polarisation_of_current_percent": -31}, "structure": {"cell": {"a": 9.23, "c": 3.568}, "sites": [["V", "1a", 0, 0, 0], ["V", "1d", "1/3", "2/3", 0.5], ["Mn", "3j", 0.0968, 0.382, 0], ["Mn", "3j", 0.382, 0.2215, 0], ["Mn", "3k", 0.0597, 0.7683, 0.5], ["Mn", "3k", 0.5377, 0.1094, 0.5], ["P", "1e", "2/3", "1/3", 0], ["P", "3j", 0.0971, 0.6238, 0], ["P", "3k", 0.2407, 0.046, 0.5]], "relaxed_in": "r²SCAN", "starting_structure": "a guess, made by putting other elements into a known structure and scaling its cell"}, "ground_state": {"method": "r²SCAN", "program": "dft", "energy_above_hull_meV_per_atom": 77, "magnetic_order": "ferrimagnetic"}, "notes_on_the_results": {"notes": ["The plasma frequency is 0.83 eV in the ab plane and 1.26 along c, with a root mean square of 1.00.", "The resistivity times λ is 88.3 × 10⁻¹⁶ Ω m² in the ab plane and 47.2 along c, with a harmonic mean of 68.5.", "The mean plasma frequency is 0.58 eV for the majority spin and 0.81 eV for the minority spin, which add in squares. In these sums the two spins have 0.04 and 0.26 states per eV and atom, with root-mean-square velocities of 2.02 and 1.09 × 10⁵ m/s. With one relaxation time, the current's spin polarisation is 31%, in favour of the minority spin."]}, "run_times": {"this_property": ["r²SCAN single point with band energies, 5 runs (21 atoms, 504 k-points, spin-polarised): from 70 s (bands at 35 k-points) to 6.3 min (bands at 320 k-points) on 16 vCPUs, summing to 14 min.", "BoltzTraP2, band interpolation and Boltzmann transport, 3 runs (21 atoms, 19 bands): from 6 s (35 irreducible k-points) to 7 s (90 irreducible k-points) on 4 vCPUs (AMD EPYC), summing to 19 s.", "Together these used 3.7 vCPU-hours."]}}